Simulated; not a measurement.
{"reaction": "Ti(N(CH3)2)3Cp + HI → Ti(N(CH3)2)2CpI + HN(CH3)2", "what": "Protolysis in the gas: the I of HI takes the place of N(CH3)2 on Ti, and that leaves with its H.", "abbreviations": {"Cp": "cyclopentadienyl, C5H5"}, "about": "One reaction of two uncharged molecules in the gas. The first is a precursor for atomic layer or chemical vapour deposition, a fragment of one or the product of its earlier exchanges, and the other a co-reactant, etchant, by-product or radical that it may meet. Such reactions run where doses overlap, and are only analogues of those on a surface. The reaction was listed by rule, so the same pair may react faster in another way, and its molecules may never have been made. Each is taken as a monomer, though some, such as BH3 and many of Al's, dimerise. Formulas show which atoms are joined, and no multiple bonds.", "method": {"program": "PySCF 2.15.1, in Gaussian basis sets with density fitting. Elements beyond Kr have scalar-relativistic core potentials, and lighter ones no relativity.", "search": "The learned potential OrbMol-v2 searched each molecule's shapes, conformers and spins. It sought the path from random guesses with the bonds half made, and by drawing the free molecules together, and followed each saddle down on both sides. Isomers of one complex are taken to interconvert freely.", "structures": "The lowest few forms of each molecule and the lowest path's saddles were relaxed in ωB97X-D3(BJ), in def2-TZVP with def2-SVP on C and H. So were that path's intermediates, and the reactants' complex and the deepest one where the potential binds them by over 34 kJ/mol, in one whole spin. That functional also gave the harmonic vibrations (by finite differences), the dipoles, the Mayer bond orders and the Hirshfeld charges, whose free atoms are spherical, spin-restricted Hartree–Fock ones.", "energies": "Single points on those structures in def2-TZVPD, with no counterpoise correction. ωB97M-V is the main method, and each molecule has the spin that is lowest in it. Open shells are unrestricted, and so is a singlet saddle, pair's complex or molecule with a partly filled d shell, where ωB97X-D3(BJ) finds that lower. Those states were tested for stability only in that functional, from which the others start. The d⁰ molecules of Cr, Ru and Os were tested too, unless a doubt says otherwise, but are taken as open shells only where all four functionals prefer that by 8 kJ/mol or more, since exact exchange favours it. Other singlet molecules are restricted and untested. r²SCAN has no exact exchange, and usually puts barriers too low. Spin–orbit coupling is left out, but for the levels of free O, OH and halogen atoms, which are from separate first-order PBE0 runs in our DFT code.", "thermal_terms": "Ideal gases at 1 bar, of rigid rotors with unscaled harmonic vibrations, each in one conformer. The entropy of modes under about 100 cm⁻¹ is damped by Grimme's formula. All the methods share these terms.", "rates": "Transition-state theory from the free reactants over each saddle, with Eckart's tunnelling. That is in series with their meeting, as hard spheres 5 Å across, and with the products' parting, by detailed balance with such a meeting (or for a single product, with its falling apart at kT/h). They're forward rates, in the limit of high pressure, with any complex in a steady state. An error of 10 kJ/mol changes one eightfold at 300 °C. The shared entropies' error can be tenfold too, and isn't in the spread."}, "known_errors": ["Against measurements on small molecules, ωB97M-V missed three of our five marks. Its reaction enthalpies are off by 7 kJ/mol on average (8%) in 27 cases with no transition metal, which passed, and by 20 (24%) in 14 with one, which missed. Its 16 rates of abstraction are off threefold on average, which passed. Its 12 other rates are off twentyfold, and their changes between like cases by 106%, which missed. The worst are its only two of transition metals: Ti(NMe2)4 with NH3 is ten million times too slow, for no known reason, and Fe(CO)4 with H2, which changes spin, 20,000 times too fast. Its 20 activation energies are off by 7 kJ/mol (42%), which missed. In that order CCSD(T), which lacks that Ti case, is off by 6%, 16%, elevenfold, eightfold and 21%. Four more cases have no calculated rate. Nearly all the rates are of silanes and germanes, and none is of Mo, W, Ru, Rh or Ir, nor of an exchange between centres, a silylation, an addition to an oxo or a transfer of O.", "In 47 random cases with a rate, most of them small, a separate search from other random starts gave one over ten times higher in 1 (2%), by 300,000 times, and over ten times lower in 2.", "DFT refines only the potential's lowest saddle for a stage, unless that fails. "], "molecules": {"Ti(N(CH3)2)3Cp": {"spin": "singlet", "reacting_bonds": ["Ti–N 1.91 Å, order 1.00"], "dipole_D": 0.39, "symmetry_number": 1}, "HI": {"spin": "singlet", "reacting_bonds": ["H–I 1.61 Å, order 0.99"], "dipole_D": 0.51, "symmetry_number": 1}, "Ti(N(CH3)2)2CpI": {"spin": "singlet", "reacting_bonds": ["Ti–I 2.65 Å, order 1.03"], "dipole_D": 4.52, "symmetry_number": 1}, "HN(CH3)2": {"spin": "singlet", "reacting_bonds": ["H–N 1.01 Å, order 0.98"], "dipole_D": 1.07, "symmetry_number": 1}}, "reaction_enthalpy_at_298_K_kJ_mol": {"ωB97M-V": -102.0, "PW6B95-D3(BJ)": -110.0, "PBE0-D3(BJ)": -109.1, "r²SCAN-D4": -99.9, "range": "10.1 kJ/mol, 10% of their mean size", "signs": "agree"}, "of_which_zero_point_kJ_mol": 18.9, "reaction_entropy_at_298_K_J_mol_K": 16.5, "ωB97M-V_reaction_free_energy_at_1_bar_kJ_mol": {"100 °C": -108.5, "200 °C": -110.3, "300 °C": -111.9, "400 °C": -113.5}, "paths": [{"whole_spin": "singlet", "tries": 124, "path": "The lowest found. A lower one may exist.", "stages": [{"no_barrier": "On the potential the free reactants can fall together into an intermediate with no barrier. ωB97X-D3(BJ) single points at 19 places on that approach, from +6 to -136 kJ/mol over those molecules in their lowest spins, show none over 4 kJ/mol, though one between two of them wouldn't show, and that functional and basis tend to bind more than ωB97M-V does."}, {"saddle_between": "an intermediate that of the reacting bonds has only the old Ti–N and the new H–N and the products' complex, by descents on the potential, whose saddle is like this one", "imaginary_mode_cm-1": "59i", "enthalpy_over_the_free_reactants_at_298_K_kJ_mol": {"ωB97M-V": -96.3, "PW6B95-D3(BJ)": -106.2, "PBE0-D3(BJ)": -99.5, "r²SCAN-D4": -89.7, "range": "16.5 kJ/mol, 17% of their mean size", "signs": "agree"}, "of_which_zero_point_kJ_mol": 28.2, "entropy_at_298_K_J_mol_K": -186.6, "parting": ["Ti–N 2.99 Å, order 0.13", "H–I 2.54 Å, order 0.07"], "forming": ["Ti–I 2.78 Å, order 0.86", "H–N 1.01 Å, order 0.93"], "charge_on_the_first_reactants_atoms_e": 0.18, "structure_Å": "Ti 0.00 0.00 0.00; C -2.45 -0.80 1.72; H -3.47 -1.14 1.43; H -2.53 0.22 2.11; H -2.10 -1.46 2.54; N -1.55 -0.88 0.59; C -1.59 -2.23 0.03; H -2.59 -2.45 -0.38; H -0.85 -2.36 -0.77; H -1.35 -2.98 0.81; C 2.78 -1.49 -1.91; H 2.49 -1.17 -2.92; H 3.77 -1.98 -1.98; H 2.05 -2.22 -1.55; N 2.79 -0.33 -1.01; C 3.83 0.63 -1.37; H 3.57 1.14 -2.31; H 3.91 1.40 -0.58; H 4.82 0.17 -1.50; C -1.66 -0.26 -2.46; H -2.11 0.71 -2.75; H -2.34 -0.74 -1.75; H -1.60 -0.88 -3.38; N -0.33 -0.06 -1.90; C 0.47 0.67 -2.86; H -0.02 1.63 -3.15; H 0.59 0.09 -3.79; H 1.46 0.90 -2.47; C -1.09 1.88 0.87; H -2.18 1.88 0.93; C -0.19 1.43 1.88; H -0.46 1.00 2.84; C 1.12 1.57 1.38; H 2.03 1.28 1.89; C 1.04 2.12 0.07; H 1.87 2.32 -0.60; C -0.33 2.31 -0.24; H -0.73 2.70 -1.18; I 1.39 -1.85 1.54; H 2.97 -0.67 -0.07"}], "lowest_complexes_found": [{"what": "an intermediate that of the reacting bonds has only the old Ti–N and the new H–N", "enthalpy_over_the_free_reactants_at_298_K_kJ_mol": {"ωB97M-V": -112.1, "PW6B95-D3(BJ)": -109.9, "PBE0-D3(BJ)": -116.4, "r²SCAN-D4": -105.1, "range": "11.3 kJ/mol, 10% of their mean size", "signs": "agree"}, "entropy_at_298_K_J_mol_K": -164.7, "parting": ["Ti–N 2.14 Å, order 0.57", "H–I 2.32 Å, order 0.40"], "forming": ["Ti–I 4.45 Å, order 0.08", "H–N 1.05 Å, order 0.79"], "charge_on_the_first_reactants_atoms_e": 0.52}]}], "rates": {"°C": [100, 200, 300, 400], "log10_rate_constant_cm3_per_molecule_and_s": {"ωB97M-V": [-9.6, -9.6, -9.5, -9.5], "PW6B95-D3(BJ)": [-9.6, -9.6, -9.5, -9.5], "PBE0-D3(BJ)": [-9.6, -9.6, -9.5, -9.5], "r²SCAN-D4": [-9.6, -9.6, -9.5, -9.6], "range": [0.0, 0.0, 0.0, 0.1]}, "ωB97M-V_log10_chance_per_collision": [0.0, 0.0, 0.0, 0.0], "ωB97M-V_limited_at_300_°C_by": "the reactants' meeting, so this is only a ceiling, and the need to line up can make the real rate far lower", "ωB97M-V_tunnelling_factor_at_the_highest_saddle": [1.0, 1.0, 1.0, 1.0]}, "doubts": ["Some of these results are doubtful; see the notes after them."], "notes_on_the_results": {"doubts": ["Its highest saddle lies below the free reactants in electronic energy, where transition-state theory overstates the rate."]}, "run_times": ["search over shapes, conformers and spins, with the learned potential OrbMol-v2, 2 runs (30 to 38 atoms): 171 to 296 s each on 16 vCPUs (AMD EPYC).", "ωB97X-D3(BJ) relaxations and vibrations, and single points in four functionals, in PySCF, 2 runs (30 to 38 atoms): 2,931 to 7,321 s each on 16 vCPUs (AMD EPYC).", "search over shapes, conformers and spins, with the learned potential OrbMol-v2, 2 runs (2 to 10 atoms): 7 to 25 s each on 4 vCPUs (AMD EPYC, Intel Xeon).", "ωB97X-D3(BJ) relaxations and vibrations, and single points in four functionals, in PySCF, 2 runs (2 to 10 atoms): 11 to 95 s each on 4 vCPUs (AMD EPYC).", "search for a reaction's path, with the learned potential OrbMol-v2 (40 atoms): 2,701 s on 16 vCPUs (Intel Xeon).", "ωB97X-D3(BJ) single points along a path, in PySCF (40 atoms): 1,013 s on 32 vCPUs (AMD EPYC).", "ωB97X-D3(BJ) saddle search and vibrations, and single points in four functionals, in PySCF (40 atoms): 6,729 s on 32 vCPUs (Intel Xeon).", "ωB97X-D3(BJ) relaxation of a complex, its vibrations, and single points in four functionals, in PySCF (40 atoms): 7,968 s on 32 vCPUs (AMD EPYC)."]}